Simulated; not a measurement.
{"series": "Interstitials diffusing along the Σ5 (210)[001] symmetric tilt boundary of Al3Sc (L12)", "what_changes": "the moving element", "about": "These values are gathered from the members' own records, and the series may have further members that aren't given here. A pair of members is compared in the methods that have both. The methods disagree on it if two put it in opposite orders, each by more than any stated margin, and it's otherwise too close to tell if one is within that margin. Signs are counted likewise. A percentage is null where the mean size is within the margin. Agreement between methods doesn't show that they're right.", "quantities": [{"quantity": "migration barrier in the easiest direction, in eV", "methods_and_checks": ["r²SCAN forms and saddles in the DFT code, from a learned potential's search, with the other methods as single points on those structures, scaled to their own lattices. They're at 0 K, with one defect in a small periodic cell. Each migration barrier counts from the lowest state in its own cell, so a boundary that binds the mover can have a higher one than the crystal and still carry more. A migration barrier leaves out the cost of forming the defect. Antisites weren't sought beside a guest, while one of the host's own defects stands for any small group that was found with that atom less or more. Too few measurements could be compared to pass or fail our migration barriers in conducting compounds. The mean error of r²SCAN was 1.56 eV for 3 loosely measured activation energies of guests in films of TiN (205% of their size, with all of ours too high). Such measurements disagree widely, and a film may have open gaps between its grains."], "members": [{"member": "H as an interstitial", "r²SCAN": 0.4, "PBEsol": 0.43, "RPBE": 0.38}, {"member": "B as an interstitial", "r²SCAN": 0.78, "PBEsol": 0.75, "RPBE": 0.62}, {"member": "C as an interstitial", "r²SCAN": 1.07, "PBEsol": 1.16, "RPBE": 1.0}, {"member": "N as an interstitial", "r²SCAN": 0.92, "PBEsol": 0.85, "RPBE": 0.77}, {"member": "O as an interstitial", "r²SCAN": 0.73, "PBEsol": 0.62, "RPBE": 0.62}, {"member": "F as an interstitial", "note": "For F as an interstitial, at the boundary: its lowest form also has Al of the clean cell over 0.7 Å from any site, as when the guest pushes an atom aside or takes its place. Its routes don't pass that form, so its barriers assume equilibrium between the forms, and leaving it may take more.", "r²SCAN": 0.42, "PBEsol": 0.52, "RPBE": 0.45}, {"member": "the Al interstitial", "r²SCAN": 0.21, "PBEsol": 0.29, "RPBE": 0.24}, {"member": "the Sc interstitial", "note": "At the boundary its lowest form is Sc on Al and what that has displaced, which in r²SCAN is 1.47 eV under the lowest listed one with no antisite. In the perfect crystal its lowest form is Sc on Al and what that has displaced, which in r²SCAN is 0.26 eV under the lowest listed one with no antisite. For the Sc interstitial, at the boundary: its lowest form has an atom on another element's site, and might come apart. For the Sc interstitial, at the boundary: its route along [001] passes a form with an atom on another element's site, and such routes weren't sought systematically.", "r²SCAN": 1.94, "PBEsol": 1.73, "RPBE": 1.69}], "agreement": {"margin": 0.05, "all methods": {"on_each_member's_sign": {"agree": 8, "disagree": 0}, "on_each_pair's_order": {"agree": 26, "disagree": 0, "too_close_to_tell": 2}}, "PBEsol against r²SCAN": {"on_each_member's_sign": {"agree": 8, "disagree": 0}, "on_each_pair's_order": {"agree": 26, "disagree": 0, "too_close_to_tell": 2}, "mean_difference": -0.015, "mean_absolute_difference_as_percent_of_the_mean_size": 11.1, "mean_absolute_difference_in_changes_between_members_as_percent_of_their_mean_size": 21.6}, "RPBE against r²SCAN": {"on_each_member's_sign": {"agree": 8, "disagree": 0}, "on_each_pair's_order": {"agree": 26, "disagree": 0, "too_close_to_tell": 2}, "mean_difference": -0.0875, "mean_absolute_difference_as_percent_of_the_mean_size": 12.7, "mean_absolute_difference_in_changes_between_members_as_percent_of_their_mean_size": 19.6}}}, {"quantity": "segregation energy of the lowest state, in eV (negative where it's bound)", "methods_and_checks": ["r²SCAN forms and saddles in the DFT code, from a learned potential's search, with the other methods as single points on those structures, scaled to their own lattices. They're at 0 K, with one defect in a small periodic cell. Each migration barrier counts from the lowest state in its own cell, so a boundary that binds the mover can have a higher one than the crystal and still carry more. A migration barrier leaves out the cost of forming the defect. Antisites weren't sought beside a guest, while one of the host's own defects stands for any small group that was found with that atom less or more. Too few measurements could be compared to pass or fail our migration barriers in conducting compounds. The mean error of r²SCAN was 1.56 eV for 3 loosely measured activation energies of guests in films of TiN (205% of their size, with all of ours too high). Such measurements disagree widely, and a film may have open gaps between its grains."], "members": [{"member": "H as an interstitial", "r²SCAN": -0.47, "PBEsol": -0.45, "RPBE": -0.45}, {"member": "B as an interstitial", "r²SCAN": -0.89, "PBEsol": -0.96, "RPBE": -0.71}, {"member": "C as an interstitial", "r²SCAN": -0.39, "PBEsol": -0.34, "RPBE": -0.35}, {"member": "N as an interstitial", "r²SCAN": -0.75, "PBEsol": -0.63, "RPBE": -0.7}, {"member": "O as an interstitial", "r²SCAN": -0.73, "PBEsol": -0.71, "RPBE": -0.66}, {"member": "F as an interstitial", "note": "For F as an interstitial, at the boundary: its lowest form also has Al of the clean cell over 0.7 Å from any site, as when the guest pushes an atom aside or takes its place. Its routes don't pass that form, so its barriers assume equilibrium between the forms, and leaving it may take more.", "r²SCAN": -1.06, "PBEsol": -1.12, "RPBE": -1.05}, {"member": "the Al interstitial", "r²SCAN": -2.58, "PBEsol": -2.93, "RPBE": -2.45}, {"member": "the Sc interstitial", "note": "At the boundary its lowest form is Sc on Al and what that has displaced, which in r²SCAN is 1.47 eV under the lowest listed one with no antisite. In the perfect crystal its lowest form is Sc on Al and what that has displaced, which in r²SCAN is 0.26 eV under the lowest listed one with no antisite. For the Sc interstitial, at the boundary: its lowest form has an atom on another element's site, and might come apart. For the Sc interstitial, at the boundary: its route along [001] passes a form with an atom on another element's site, and such routes weren't sought systematically. For the Sc interstitial, in the perfect crystal: its lowest form has an atom on another element's site, and might come apart. For the Sc interstitial, in the perfect crystal: its route in any direction passes a form with an atom on another element's site, and such routes weren't sought systematically.", "r²SCAN": -3.6, "PBEsol": -3.77, "RPBE": -3.3}], "agreement": {"margin": 0.05, "all methods": {"on_each_member's_sign": {"agree": 8, "disagree": 0}, "on_each_pair's_order": {"agree": 25, "disagree": 0, "too_close_to_tell": 3}}, "PBEsol against r²SCAN": {"on_each_member's_sign": {"agree": 8, "disagree": 0}, "on_each_pair's_order": {"agree": 27, "disagree": 0, "too_close_to_tell": 1}, "mean_difference": -0.055, "mean_absolute_difference_as_percent_of_the_mean_size": 8.2, "mean_absolute_difference_in_changes_between_members_as_percent_of_their_mean_size": 13.9}, "RPBE against r²SCAN": {"on_each_member's_sign": {"agree": 8, "disagree": 0}, "on_each_pair's_order": {"agree": 25, "disagree": 0, "too_close_to_tell": 3}, "mean_difference": 0.1, "mean_absolute_difference_as_percent_of_the_mean_size": 7.6, "mean_absolute_difference_in_changes_between_members_as_percent_of_their_mean_size": 9.1}}}, {"quantity": "migration barrier in the easiest direction less the perfect crystal's, in eV", "methods_and_checks": ["r²SCAN forms and saddles in the DFT code, from a learned potential's search, with the other methods as single points on those structures, scaled to their own lattices. They're at 0 K, with one defect in a small periodic cell. Each migration barrier counts from the lowest state in its own cell, so a boundary that binds the mover can have a higher one than the crystal and still carry more. A migration barrier leaves out the cost of forming the defect. Antisites weren't sought beside a guest, while one of the host's own defects stands for any small group that was found with that atom less or more. Too few measurements could be compared to pass or fail our migration barriers in conducting compounds. The mean error of r²SCAN was 1.56 eV for 3 loosely measured activation energies of guests in films of TiN (205% of their size, with all of ours too high). Such measurements disagree widely, and a film may have open gaps between its grains."], "members": [{"member": "H as an interstitial", "r²SCAN": 0.24, "PBEsol": 0.23, "RPBE": 0.23}, {"member": "B as an interstitial", "r²SCAN": -0.96, "PBEsol": -0.89, "RPBE": -0.94}, {"member": "C as an interstitial", "r²SCAN": -0.91, "PBEsol": -0.75, "RPBE": -0.75}, {"member": "N as an interstitial", "r²SCAN": -0.15, "PBEsol": -0.25, "RPBE": -0.13}, {"member": "O as an interstitial", "r²SCAN": 0.14, "PBEsol": 0.2, "RPBE": 0.1}, {"member": "F as an interstitial", "note": "For F as an interstitial, at the boundary: its lowest form also has Al of the clean cell over 0.7 Å from any site, as when the guest pushes an atom aside or takes its place. Its routes don't pass that form, so its barriers assume equilibrium between the forms, and leaving it may take more.", "r²SCAN": -0.18, "PBEsol": 0.02, "RPBE": -0.05}, {"member": "the Al interstitial", "r²SCAN": 0.14, "PBEsol": 0.25, "RPBE": 0.18}, {"member": "the Sc interstitial", "note": "At the boundary its lowest form is Sc on Al and what that has displaced, which in r²SCAN is 1.47 eV under the lowest listed one with no antisite. In the perfect crystal its lowest form is Sc on Al and what that has displaced, which in r²SCAN is 0.26 eV under the lowest listed one with no antisite. For the Sc interstitial, at the boundary: its lowest form has an atom on another element's site, and might come apart. For the Sc interstitial, at the boundary: its route along [001] passes a form with an atom on another element's site, and such routes weren't sought systematically. For the Sc interstitial, in the perfect crystal: its lowest form has an atom on another element's site, and might come apart. For the Sc interstitial, in the perfect crystal: its route in any direction passes a form with an atom on another element's site, and such routes weren't sought systematically.", "r²SCAN": 1.14, "PBEsol": 0.92, "RPBE": 0.91}], "agreement": {"margin": 0.05, "all methods": {"on_each_member's_sign": {"agree": 7, "disagree": 0, "too_close_to_tell": 1}, "on_each_pair's_order": {"agree": 23, "disagree": 0, "too_close_to_tell": 5}}, "PBEsol against r²SCAN": {"on_each_member's_sign": {"agree": 7, "disagree": 0, "too_close_to_tell": 1}, "on_each_pair's_order": {"agree": 23, "disagree": 0, "too_close_to_tell": 5}, "mean_difference": 0.0338, "mean_absolute_difference_as_percent_of_the_mean_size": 24.1, "mean_absolute_difference_in_changes_between_members_as_percent_of_their_mean_size": 21.2}, "RPBE against r²SCAN": {"on_each_member's_sign": {"agree": 7, "disagree": 0, "too_close_to_tell": 1}, "on_each_pair's_order": {"agree": 24, "disagree": 0, "too_close_to_tell": 4}, "mean_difference": 0.0113, "mean_absolute_difference_as_percent_of_the_mean_size": 16.8, "mean_absolute_difference_in_changes_between_members_as_percent_of_their_mean_size": 17.2}}}, {"quantity": "activation energy of that mover's dilute flux in the easiest direction less the perfect crystal's, in eV (with the segregation energy counted)", "methods_and_checks": ["r²SCAN forms and saddles in the DFT code, from a learned potential's search, with the other methods as single points on those structures, scaled to their own lattices. They're at 0 K, with one defect in a small periodic cell. Each migration barrier counts from the lowest state in its own cell, so a boundary that binds the mover can have a higher one than the crystal and still carry more. A migration barrier leaves out the cost of forming the defect. Antisites weren't sought beside a guest, while one of the host's own defects stands for any small group that was found with that atom less or more. Too few measurements could be compared to pass or fail our migration barriers in conducting compounds. The mean error of r²SCAN was 1.56 eV for 3 loosely measured activation energies of guests in films of TiN (205% of their size, with all of ours too high). Such measurements disagree widely, and a film may have open gaps between its grains."], "members": [{"member": "H as an interstitial", "r²SCAN": -0.23, "PBEsol": -0.22, "RPBE": -0.21}, {"member": "B as an interstitial", "r²SCAN": -1.85, "PBEsol": -1.85, "RPBE": -1.66}, {"member": "C as an interstitial", "r²SCAN": -1.3, "PBEsol": -1.09, "RPBE": -1.1}, {"member": "N as an interstitial", "r²SCAN": -0.9, "PBEsol": -0.88, "RPBE": -0.83}, {"member": "O as an interstitial", "r²SCAN": -0.59, "PBEsol": -0.52, "RPBE": -0.56}, {"member": "F as an interstitial", "note": "For F as an interstitial, at the boundary: its lowest form also has Al of the clean cell over 0.7 Å from any site, as when the guest pushes an atom aside or takes its place. Its routes don't pass that form, so its barriers assume equilibrium between the forms, and leaving it may take more.", "r²SCAN": -1.23, "PBEsol": -1.1, "RPBE": -1.1}, {"member": "the Al interstitial", "r²SCAN": -2.44, "PBEsol": -2.68, "RPBE": -2.27}, {"member": "the Sc interstitial", "note": "At the boundary its lowest form is Sc on Al and what that has displaced, which in r²SCAN is 1.47 eV under the lowest listed one with no antisite. In the perfect crystal its lowest form is Sc on Al and what that has displaced, which in r²SCAN is 0.26 eV under the lowest listed one with no antisite. For the Sc interstitial, at the boundary: its lowest form has an atom on another element's site, and might come apart. For the Sc interstitial, at the boundary: its route along [001] passes a form with an atom on another element's site, and such routes weren't sought systematically. For the Sc interstitial, in the perfect crystal: its lowest form has an atom on another element's site, and might come apart. For the Sc interstitial, in the perfect crystal: its route in any direction passes a form with an atom on another element's site, and such routes weren't sought systematically.", "r²SCAN": -2.45, "PBEsol": -2.85, "RPBE": -2.39}], "agreement": {"margin": 0.05, "all methods": {"on_each_member's_sign": {"agree": 8, "disagree": 0}, "on_each_pair's_order": {"agree": 26, "disagree": 0, "too_close_to_tell": 2}}, "PBEsol against r²SCAN": {"on_each_member's_sign": {"agree": 8, "disagree": 0}, "on_each_pair's_order": {"agree": 26, "disagree": 0, "too_close_to_tell": 2}, "mean_difference": -0.025, "mean_absolute_difference_as_percent_of_the_mean_size": 9.8, "mean_absolute_difference_in_changes_between_members_as_percent_of_their_mean_size": 22.9}, "RPBE against r²SCAN": {"on_each_member's_sign": {"agree": 8, "disagree": 0}, "on_each_pair's_order": {"agree": 26, "disagree": 0, "too_close_to_tell": 2}, "mean_difference": 0.109, "mean_absolute_difference_as_percent_of_the_mean_size": 7.9, "mean_absolute_difference_in_changes_between_members_as_percent_of_their_mean_size": 8.8}}}]}